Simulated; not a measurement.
{"formula": "Ti4TaC5", "space_group": "I4/m", "property": "plasma frequency and Fermi velocity", "method": {"name": "r²SCAN", "program": "The DFT code and BoltzTraP2 26.3.1", "known_error": "In our tests on 28 metals, its plasma frequencies missed the measured ones by 13% in the median and were mostly too high, most of all in the magnets Fe and FeSn, at 1.7 and 2.6 times the measured."}, "notes": ["BoltzTraP2 interpolated the bands from 282 irreducible k-points. The sums over the Fermi surface are at 300 K, without spin–orbit coupling. The plasma frequency is Drude's, unscreened. All electrons are taken to have one mean free path λ, which isn't calculated. Correlations that make electrons heavier are left out."], "values": {"plasma_frequency_eV": 4.86, "rms_fermi_velocity_1e5_m_per_s": 6.88, "resistivity_times_mean_free_path_1e-16_ohm_m2": 14.5, "lowest_plasma_frequency_eV": 4.85, "highest_plasma_frequency_eV": 4.87, "resistivity_times_mean_free_path_along_best_axis_1e-16_ohm_m2": 14.3, "resistivity_times_mean_free_path_along_worst_axis_1e-16_ohm_m2": 14.6}, "structure": {"cell": {"a": 6.889, "c": 4.36}, "sites": [["Ti", "8h", 0.1986, 0.4009, 0], ["Ta", "2a", 0, 0, 0], ["C", "2b", 0, 0, 0.5], ["C", "8h", 0.1, 0.6985, 0]], "relaxed_in": "r²SCAN", "starting_structure": "a guess, made by putting other elements into another crystal's structure, and relaxing or resizing it with learned potentials"}, "ground_state": {"method": "r²SCAN", "program": "dft", "energy_above_hull_meV_per_atom": 0, "magnetic_order": "none"}, "notes_on_the_results": {"notes": ["The plasma frequency is 4.85 eV in the ab plane and 4.87 along c, with a root mean square of 4.86.", "The resistivity times λ is 14.6 × 10⁻¹⁶ Ω m² in the ab plane and 14.3 along c, with a harmonic mean of 14.5."]}, "run_times": {"this_property": ["r²SCAN single point with band energies (10 atoms, 500 k-points, bands at 112 k-points): 14 s on 4 vCPUs (AMD EPYC).", "r²SCAN single point with band energies, 2 runs (10 atoms, 500 k-points): 5 s (bands at 282 k-points) and 7 s (bands at 320 k-points) on 16 vCPUs (AMD EPYC).", "BoltzTraP2, band interpolation and Boltzmann transport, 2 runs (10 atoms, 8 bands): 8 s (112 irreducible k-points) and 11 s (282 irreducible k-points) on 4 vCPUs (Intel Xeon).", "Together these used 5.4 vCPU-minutes."]}}